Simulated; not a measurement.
{"series": "The wires of Ta2N (anti-CdI2 type) along [10-10]", "what_changes": "the diameter, and with it the cross-section's shape and any surplus element", "about": "These values are gathered from the members' own records, and the series may have further members that aren't given here. A pair of members is compared in the methods that have both. The methods disagree on it if two put it in opposite orders, each by more than any stated margin, and it's otherwise too close to tell if one is within that margin. Signs are counted likewise. A percentage is null where the mean size is within the margin. Agreement between methods doesn't show that they're right.", "quantities": [{"quantity": "the ballistic conductance per area along [10-10], in 1/(fΩ m²)"}, {"quantity": "the excess energy over the bulk and any surplus element, for the nominal surface, in J/m²", "methods_and_checks": [{"for": ["0.44 nm, of Ta4N2"], "about": "Plane-wave DFT in VASP, for perfect, free-standing cuts through the crystal, relaxed in r²SCAN in their shortest repeat, and scaled to each other method's lattice. PBEsol+SOC has spin–orbit coupling. Sizes are nominal. The ballistic conductance counts the open channels at 300 K, and isn't a resistivity. It hasn't been checked against measurements."}, {"for": ["0.62 nm, of Ta8N4", "0.82 nm, of Ta14N7"], "about": "Plane-wave DFT in VASP, for perfect, free-standing cuts through the crystal, relaxed in r²SCAN in their shortest repeat, and scaled to each other method's lattice. Sizes are nominal. The ballistic conductance counts the open channels at 300 K, and isn't a resistivity. It hasn't been checked against measurements."}], "members": [{"member": "0.44 nm, of Ta4N2", "note": "It has moments in r²SCAN, unlike the bulk in these runs. r²SCAN tends to overestimate a metal's moments, so they may be too large or spurious. The methods differ by over half on the largest moment, which is part of their spread. In r²SCAN it has a gap, so only thermal carriers conduct, and their number is very unsure, as these functionals usually underestimate gaps. The work function is then counted from within that gap. In RPBE the conductance changes by over half within 0.1 eV of the chemical potential, so a small error in the levels would move it much. In RPBE two starts ended in different states of the spins. ", "r²SCAN": 3.11, "PBEsol": 3.28, "RPBE": 2.68}, {"member": "0.62 nm, of Ta8N4", "note": "It has moments in r²SCAN, unlike the bulk in these runs. r²SCAN tends to overestimate a metal's moments, so they may be too large or spurious. In r²SCAN two starts ended in different states of the spins, and this is the lowest that we found. In PBEsol two starts ended in different states of the spins. In RPBE the conductance changes by over half within 0.1 eV of the chemical potential, so a small error in the levels would move it much.", "r²SCAN": 3.35, "PBEsol": 3.46, "RPBE": 2.93}, {"member": "0.82 nm, of Ta14N7", "note": "It has moments in r²SCAN, unlike the bulk in these runs. r²SCAN tends to overestimate a metal's moments, so they may be too large or spurious. In r²SCAN two starts ended in different states of the spins, and this is the lowest that we found. In RPBE two starts ended in different states of the spins. ", "r²SCAN": 3.06, "PBEsol": 3.24, "RPBE": 2.65}], "agreement": {"margin": 0.03, "all methods": {"on_each_member's_sign": {"agree": 3, "disagree": 0}, "on_each_pair's_order": {"agree": 2, "disagree": 0, "too_close_to_tell": 1}}, "PBEsol against r²SCAN": {"on_each_member's_sign": {"agree": 3, "disagree": 0}, "on_each_pair's_order": {"agree": 3, "disagree": 0}, "mean_difference": 0.153, "mean_absolute_difference_as_percent_of_the_mean_size": 4.8, "mean_absolute_difference_in_changes_between_members_as_percent_of_their_mean_size": 24.1}, "RPBE against r²SCAN": {"on_each_member's_sign": {"agree": 3, "disagree": 0}, "on_each_pair's_order": {"agree": 2, "disagree": 0, "too_close_to_tell": 1}, "mean_difference": -0.42, "mean_absolute_difference_as_percent_of_the_mean_size": 13.2, "mean_absolute_difference_in_changes_between_members_as_percent_of_their_mean_size": 6.9}}}]}